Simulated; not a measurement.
{"formula": "BaRhSiN", "space_group": "P4/nmm", "property": "plasma frequency and Fermi velocity", "method": {"name": "r²SCAN", "program": "The DFT code and BoltzTraP2 26.3.1", "known_error": "In our tests on 28 metals, its plasma frequencies missed the measured ones by 13% in the median and were mostly too high, most of all in the magnets Fe and FeSn, at 1.7 and 2.6 times the measured."}, "notes": ["BoltzTraP2 interpolated the bands from 858 irreducible k-points. The sums over the Fermi surface are at 300 K, without spin–orbit coupling. The plasma frequency is Drude's, unscreened. All electrons are taken to have one mean free path λ, which isn't calculated. Correlations that make electrons heavier are left out."], "caution": "The crystal's structure or ground state is in some doubt; see the notes after the results.", "values": {"plasma_frequency_eV": 1.55, "rms_fermi_velocity_1e5_m_per_s": 4.6, "resistivity_times_mean_free_path_1e-16_ohm_m2": 101, "lowest_plasma_frequency_eV": 0.78, "highest_plasma_frequency_eV": 1.81, "resistivity_times_mean_free_path_along_best_axis_1e-16_ohm_m2": 75.6, "resistivity_times_mean_free_path_along_worst_axis_1e-16_ohm_m2": 305}, "structure": {"origin_choice": 2, "cell": {"a": 4.125, "c": 8.666}, "sites": [["Ba", "2c", 0.25, 0.25, 0.3445], ["Rh", "2a", 0.75, 0.25, 0], ["Si", "2c", 0.25, 0.25, 0.8632], ["N", "2c", 0.25, 0.25, 0.6682]], "relaxed_in": "r²SCAN", "starting_structure": "a guess, made by putting other elements into another crystal's structure, and relaxing or resizing it with learned potentials"}, "ground_state": {"method": "r²SCAN", "program": "dft", "energy_above_hull_meV_per_atom": 0, "magnetic_order": "none"}, "notes_on_the_results": {"notes": ["The plasma frequency is 1.81 eV in the ab plane and 0.78 along c, with a root mean square of 1.55. On their own k-mesh, these sums have 0.080 states per eV and atom at the Fermi level.", "The resistivity times λ is 75.6 × 10⁻¹⁶ Ω m² in the ab plane and 305 along c, with a harmonic mean of 101.", "The remaining notes are on the crystal's structure and ground state.", "The ground state's bands, in r²SCAN, touch or overlap only slightly, and that functional can close a real gap."]}, "run_times": {"this_property": ["r²SCAN single point with band energies, 2 runs (8 atoms, 294 k-points): 17 s (bands at 147 k-points) and 20 s (bands at 60 k-points) on 4 vCPUs (AMD EPYC).", "r²SCAN single point with band energies, 5 runs (8 atoms, 294 k-points): from 8 s (bands at 354 k-points) to 15 s (bands at 858 k-points) on 16 vCPUs (AMD EPYC), summing to 57 s.", "BoltzTraP2, band interpolation and Boltzmann transport, 4 runs (8 atoms, 4 bands): from 4 s (60 irreducible k-points) to 8 s (858 irreducible k-points) on 4 vCPUs (AMD EPYC), summing to 21 s.", "Together these used 19 vCPU-minutes."]}}